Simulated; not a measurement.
{"material": "I-43d Th₃P₄(100) on Fm-3m CaTe(100)", "family": "junctions of semiconductors and insulators", "design": {"substrate": "CaTe", "film": "Th3P4", "fit": 1}, "method": "One abrupt interface between two stoichiometric slabs in vacuum, at 0 K, with the film strained to the substrate. Indices are on the axes of each space group's standard setting. Each crystal was relaxed beforehand in r²SCAN+rVV10 in VASP. The learned potential PET-MAD ranked its faces and endings, and with D3 chose the arrangement, and but for magnetic metals and some other magnets set the film's thinning and inner displacements and each slab's far face, which DFT holds as they are. r²SCAN+rVV10 in our DFT code (PAW, 480 eV, dipole correction) relaxed up to 6 Å on each side of the interface, and the same atoms of each slab alone, for up to three pairs of endings. The values are those of the pair with the highest work of separation less the cost of its two cuts, which is the potential's less what the bare slabs gain in DFT. Band edges are those of the unstrained bulk crystals in HSE06, plus any spin–orbit shift from r²SCAN in VASP, lined up by the atoms' potentials in each slab's middle, and followed to the interface along any field there.", "check_against_measurements": {"summary": "The valence offsets were compared with published measurements on 103 pairs, whatever face was measured, and the conduction offsets on 40, many of them derived from measured gaps. They were 0.91 and 0.93 eV off (root mean square). Half of the valence offsets were within 0.38 eV, but 19 missed by over 1 eV, and the worst by 3.9 eV. Sorted afterwards, those with a face that is said to be made neutral by a partly filled plane, or with a warning of a field, did no better than predicting no change, and those with a gap of over 6 eV were about 1.2 eV off. The work and the dipole are unchecked. About a fifth of the library was added after this comparison: most of its magnets, ordered alloys and semimetals, every crystal of over 24 atoms, and those with Pr, Nd or a noble gas.", "properties": {"valence offset": {"bar": "missed, with a mean error in a change of 0.92 eV, against a bar of 0.35 and 1.76 for predicting no change", "least_change_taken_as_resolved": "0.95 eV"}, "conduction offset": {"bar": "missed, with a mean error in a change of 0.70 eV, against a bar of 0.35 and 1.42 for predicting no change", "least_change_taken_as_resolved": "0.95 eV"}}}, "known_limit": "Our DFT code often warns that a k-mesh, which is shifted off Γ, lacks the crystal's symmetry. For 107 bulk crystals with that warning, the HSE06 gaps were within 0.1 eV of VASP's. Its effect on the slabs is untested.", "warnings": ["Nothing tests how far the two crystals would react in time, or whether this interface could be grown. Other faces, endings or oxygen contents can give very different values."], "caution": "Some of these results are doubtful; see the notes after them.", "substrate": {"formula": "CaTe", "space_group": "Fm-3m", "lattice_lengths_A": [6.36, 6.36, 6.36], "face": "(100)", "cells_in_the_ending": 1, "outer_planes_before_relaxing": "CaTe, CaTe at 3.2 Å", "on_the_relaxed_bare_face": "each element's outermost atom lies at a depth of 0.0 Å for Te and 0.2 Å for Ca", "hse06_gap_eV": 2.02, "r2scan_rvv10_gap_without_spin_orbit_coupling_eV": 1.9, "spin_orbit_coupling_included": true, "bare_ionisation_energy_eV": 4.66, "bare_electron_affinity_eV": 2.64}, "film": {"formula": "Th3P4", "space_group": "I-43d", "lattice_lengths_A": [8.649, 8.649, 8.649], "face": "(100)", "cells_in_the_ending": 1, "outer_planes_before_relaxing": "Th, P₂ at 0.7 Å, Th at 1.1 Å, P₂ at 1.5 Å (the cut goes through a plane of Th₂, and leaves it partly filled, with Th)", "on_the_relaxed_bare_face": "each element's outermost atom lies at a depth of 0.0 Å for Th and 0.2 Å for P", "note": "The lattice lengths are the unstrained crystal's, and the bare levels the strained film's.", "hse06_gap_eV": 0.55, "r2scan_rvv10_gap_without_spin_orbit_coupling_eV": 0.49, "spin_orbit_coupling_included": true, "bare_ionisation_energy_eV": 4.12, "bare_electron_affinity_eV": 3.57}, "fit": "1 cell of Th₃P₄(100) on 4 of CaTe(100), with [001] along [011], in 80.9 Å² and 125 atoms; the film is strained by +4.0% and +4.0% in the plane and −2.7% along its normal", "values": {"valence_offset_eV": 0.42, "conduction_offset_eV": -1.06, "work_of_separation_J_per_m2": 0.77, "shortest_distance_across_A": 2.94, "interface_dipole_eV": -0.13, "alignment": "straddling (type I), with the lower conduction edge in Th₃P₄ and the higher valence edge in Th₃P₄"}, "standard_errors": {}, "definitions": {"valence_offset_eV": "The film's valence edge less the substrate's.", "conduction_offset_eV": "The film's conduction edge less the substrate's.", "work_of_separation_J_per_m2": "The energy to part the interface into two relaxed slabs, with the film still strained.", "shortest_distance_across_A": "The shortest distance between an atom of the substrate and one of the film.", "interface_dipole_eV": "How far joining raises the film's levels against the substrate's, from where a common vacuum level puts them."}, "search": ["the learned potential PET-MAD, with D3's dispersion, relaxed 32 placings, and has a work of separation of 0.88 J/m² for this one", "CaTe ends, before relaxing and in one cell of its face, in CaTe, CaTe at 3.2 Å", "Th₃P₄ ends, before relaxing and in one cell of its face, in Th, P₂ at 0.7 Å, Th at 1.1 Å, P₂ at 1.5 Å (the cut goes through a plane of Th₂, and leaves it partly filled, with Th)"], "other_endings": [], "bonding": "shortest distance across 2.94 Å (P–Ca, the film's atom first); contacts within 1.17 times their covalent radii and 0.7 Å of both atoms' shortest: P–Ca 4.9 per nm² at 2.94–3.25 Å, Th–Te 6.2 per nm² at 3.18–3.80 Å, Th–Ca 2.5 per nm² at 3.58 Å", "structure": {"cell_A": [[8.994, 0.0, 0.0], [0.0, 8.994, 0.0], [0.0, 0.0, 53.76]], "symbols": "Ca Te Ca Te Ca Te Ca Te Ca Te Ca Te Ca Te Ca Te Ca Te Ca Te Ca Te Ca Te Ca Te Ca Te Ca Te Ca Te Ca Te Ca Te Ca Te Ca Te Ca Te Ca Te Ca Te Ca Te Th P P Th P P Th Th P P Th P P Th Th P P Th P P Th Th P P Th P P Th Th P P Th P P Th Th P P Th P P Th Th P P Th P P Th Th P P Th P P Th Th P P Th P P Th Th P P Th P P Th Th P P Th P P Th", "substrate_atoms": 48, "positions_from_the_learned_potential_A": [[2.25, 2.25, 6.83], [0.0, 8.99, 6.66], [0.01, 0.0, 9.87], [2.25, 2.25, 9.92], [2.25, 2.25, 13.07], [0.0, 0.0, 13.07], [0.0, 0.0, 16.25], [2.25, 2.25, 16.25], [2.21, 2.25, 19.35], [0.02, 0.01, 19.46], [0.41, 8.96, 24.01], [2.3, 2.29, 22.42], [2.25, 6.74, 6.83], [0.0, 4.5, 6.66], [0.01, 4.5, 9.87], [2.25, 6.75, 9.92], [2.25, 6.75, 13.07], [0.0, 4.5, 13.07], [0.0, 4.5, 16.25], [2.25, 6.75, 16.25], [2.18, 6.72, 19.35], [8.92, 4.48, 19.51], [8.84, 4.57, 22.75], [2.14, 6.54, 22.46], [6.75, 2.25, 6.83], [4.5, 8.99, 6.66], [4.5, 0.0, 9.87], [6.75, 2.25, 9.92], [6.75, 2.25, 13.07], [4.5, 0.0, 13.07], [4.5, 0.0, 16.25], [6.75, 2.25, 16.25], [6.79, 2.19, 19.42], [4.48, 8.99, 19.36], [4.29, 8.76, 22.38], [6.78, 2.21, 23.15], [6.75, 6.74, 6.83], [4.5, 4.5, 6.66], [4.5, 4.5, 9.87], [6.75, 6.75, 9.92], [6.75, 6.75, 13.07], [4.5, 4.5, 13.07], [4.5, 4.5, 16.25], [6.75, 6.75, 16.25], [6.8, 6.82, 19.45], [4.56, 4.5, 19.46], [4.76, 4.74, 22.55], [6.8, 7.05, 22.8], [3.47, 7.87, 47.1], [4.22, 1.42, 46.73], [0.77, 8.6, 46.91], [7.05, 0.77, 46.23], [7.47, 3.63, 45.99], [6.14, 6.95, 46.12], [4.7, 4.07, 45.34], [8.99, 6.24, 45.39], [1.75, 3.79, 44.79], [2.95, 6.82, 44.66], [2.27, 0.92, 44.39], [5.35, 1.44, 43.88], [8.44, 0.12, 43.88], [8.04, 3.05, 43.26], [5.62, 7.54, 43.27], [8.39, 5.97, 42.65], [5.29, 4.62, 42.66], [2.35, 5.26, 42.25], [2.97, 8.23, 41.84], [1.72, 2.31, 41.84], [0.09, 8.62, 41.17], [4.61, 1.93, 41.17], [6.16, 8.2, 40.52], [7.53, 2.35, 40.52], [6.84, 5.28, 40.13], [0.78, 5.96, 39.74], [3.92, 4.59, 39.74], [3.5, 7.51, 39.09], [1.2, 3.04, 39.1], [3.89, 1.4, 38.43], [0.81, 0.15, 38.43], [6.85, 0.78, 38.03], [7.47, 3.73, 37.63], [6.22, 6.81, 37.63], [4.59, 4.13, 36.96], [0.12, 6.43, 36.97], [1.66, 3.71, 36.31], [3.03, 6.84, 36.32], [2.34, 0.78, 35.92], [5.27, 1.46, 35.53], [8.41, 0.09, 35.53], [7.99, 3.02, 34.88], [5.7, 7.54, 34.89], [8.38, 5.9, 34.22], [5.31, 4.65, 34.22], [2.35, 5.28, 33.82], [2.97, 8.23, 33.42], [1.72, 2.31, 33.42], [0.09, 8.62, 32.76], [4.61, 1.93, 32.76], [6.16, 8.2, 32.1], [7.53, 2.35, 32.11], [6.84, 5.28, 31.72], [0.78, 5.96, 31.32], [3.92, 4.59, 31.32], [3.5, 7.51, 30.67], [1.2, 3.04, 30.68], [3.89, 1.4, 30.01], [0.81, 0.15, 30.01], [6.9, 0.76, 29.63], [7.53, 3.73, 29.18], [6.15, 6.88, 29.11], [4.64, 4.15, 28.59], [0.02, 6.42, 28.56], [1.75, 3.67, 27.74], [3.01, 6.86, 28.03], [2.27, 0.67, 27.62], [5.38, 1.41, 27.28], [8.42, 0.14, 26.89], [7.76, 3.11, 26.43], [5.91, 7.54, 26.3], [8.43, 5.86, 25.74], [5.04, 4.78, 25.69], [2.29, 5.75, 25.63], [3.36, 8.47, 25.11], [1.48, 2.88, 25.65], [4.13, 2.2, 25.02]], "relaxed_positions_A": [[2.25, 2.25, 6.83], [0.0, 8.99, 6.66], [0.01, 0.0, 9.87], [2.25, 2.25, 9.92], [2.25, 2.25, 13.07], [0.0, 0.0, 13.07], [0.0, 0.0, 16.25], [2.25, 2.25, 16.25], [2.21, 2.25, 19.36], [0.02, 0.01, 19.42], [0.4, 8.88, 24.16], [2.28, 2.28, 22.45], [2.25, 6.74, 6.83], [0.0, 4.5, 6.66], [0.01, 4.5, 9.87], [2.25, 6.75, 9.92], [2.25, 6.75, 13.07], [0.0, 4.5, 13.07], [0.0, 4.5, 16.25], [2.25, 6.75, 16.25], [2.18, 6.73, 19.35], [8.93, 4.48, 19.5], [8.83, 4.55, 22.76], [2.14, 6.54, 22.47], [6.75, 2.25, 6.83], [4.5, 8.99, 6.66], [4.5, 0.0, 9.87], [6.75, 2.25, 9.92], [6.75, 2.25, 13.07], [4.5, 0.0, 13.07], [4.5, 0.0, 16.25], [6.75, 2.25, 16.25], [6.78, 2.19, 19.44], [4.48, 8.99, 19.36], [4.31, 8.75, 22.39], [6.78, 2.18, 23.07], [6.75, 6.74, 6.83], [4.5, 4.5, 6.66], [4.5, 4.5, 9.87], [6.75, 6.75, 9.92], [6.75, 6.75, 13.07], [4.5, 4.5, 13.07], [4.5, 4.5, 16.25], [6.75, 6.75, 16.25], [6.8, 6.82, 19.46], [4.55, 4.5, 19.43], [4.74, 4.72, 22.51], [6.81, 7.02, 22.76], [3.46, 7.89, 47.17], [4.21, 1.44, 46.81], [0.77, 8.61, 46.99], [7.04, 0.78, 46.3], [7.46, 3.64, 46.06], [6.13, 6.96, 46.19], [4.69, 4.09, 45.42], [8.98, 6.25, 45.47], [1.74, 3.81, 44.86], [2.94, 6.83, 44.74], [2.26, 0.94, 44.47], [5.34, 1.46, 43.95], [8.43, 0.14, 43.96], [8.03, 3.07, 43.33], [5.61, 7.56, 43.35], [8.38, 5.99, 42.73], [5.28, 4.63, 42.73], [2.34, 5.27, 42.32], [2.96, 8.25, 41.91], [1.71, 2.33, 41.91], [0.08, 8.64, 41.25], [4.6, 1.94, 41.25], [6.15, 8.22, 40.6], [7.52, 2.36, 40.6], [6.83, 5.29, 40.21], [0.77, 5.98, 39.82], [3.91, 4.6, 39.82], [3.49, 7.53, 39.17], [1.19, 3.06, 39.17], [3.88, 1.42, 38.5], [0.8, 0.17, 38.5], [6.84, 0.79, 38.1], [7.46, 3.75, 37.7], [6.21, 6.83, 37.71], [4.58, 4.14, 37.04], [0.11, 6.44, 37.04], [1.65, 3.72, 36.39], [3.02, 6.86, 36.39], [2.34, 0.79, 36.0], [5.26, 1.48, 35.61], [8.4, 0.1, 35.61], [7.99, 3.03, 34.96], [5.69, 7.56, 34.96], [8.37, 5.92, 34.29], [5.3, 4.67, 34.29], [2.34, 5.29, 33.89], [2.96, 8.25, 33.5], [1.71, 2.33, 33.5], [0.08, 8.64, 32.83], [4.6, 1.94, 32.83], [6.15, 8.22, 32.18], [7.52, 2.36, 32.18], [6.83, 5.29, 31.79], [0.77, 5.98, 31.4], [3.91, 4.6, 31.4], [3.49, 7.53, 30.75], [1.19, 3.06, 30.75], [3.88, 1.42, 30.08], [0.8, 0.17, 30.08], [6.88, 0.78, 29.69], [7.52, 3.79, 29.27], [6.16, 6.86, 29.19], [4.61, 4.19, 28.63], [0.05, 6.47, 28.64], [1.71, 3.67, 27.79], [3.04, 6.84, 28.06], [2.27, 0.67, 27.67], [5.37, 1.47, 27.33], [8.39, 0.16, 27.02], [7.76, 3.12, 26.53], [5.88, 7.54, 26.4], [8.49, 5.9, 25.82], [5.09, 4.77, 25.75], [2.34, 5.71, 25.6], [3.36, 8.49, 25.15], [1.51, 2.85, 25.69], [4.17, 2.2, 25.0]], "largest_force_eV_per_A": 0.063}, "notes_on_the_results": {"warnings": ["Th₃P₄'s bare levels, and so the dipole, are those of its partly filled plane, and may be far from a real surface's. So may the line-up, where the crystals hardly bond.", "The joined cell has next to no gap in r²SCAN, so the offsets depend on how the states there are filled.", "The joined cell has rearranged, moving an atom of Ca in CaTe by 1.6 Å, and another search could end elsewhere."]}, "run_times": ["structure search with the learned potential PET-MAD and D3 (125 atoms): 139 s on 16 vCPUs (Intel Xeon).", "r²SCAN+rVV10 potentials and edges of a bulk crystal in our DFT code, 2 runs (2 to 14 atoms): 4 to 12 s each on 16 vCPUs (AMD EPYC).", "HSE06 band edges of a bulk crystal in our DFT code, 2 runs (2 to 14 atoms): 4 to 38 s each on 16 vCPUs (AMD EPYC).", "r²SCAN+rVV10 relaxation of a slab in our DFT code, 3 runs (48 to 125 atoms): 47 to 342 s each on 16 vCPUs (Intel Xeon).", "r²SCAN+rVV10 single point of a slab in our DFT code, 3 runs (48 to 125 atoms): 75 to 402 s each on 16 vCPUs (Intel Xeon)."]}